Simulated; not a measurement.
{"material": "R-3c CaCO₃(21-34) on F-43m SiC(110)", "family": "junctions of semiconductors and insulators", "design": {"substrate": "SiC", "film": "CaCO3", "fit": 1}, "method": "One abrupt interface between two stoichiometric slabs in vacuum, at 0 K, with the film strained to the substrate. Indices are on the axes of each space group's standard setting. Each crystal was relaxed beforehand in r²SCAN+rVV10 in VASP. The learned potential PET-MAD ranked its faces and endings, and with D3 chose the arrangement, and but for magnetic metals and some other magnets set the film's thinning and inner displacements and each slab's far face, which DFT holds as they are. r²SCAN+rVV10 in our DFT code (PAW, 480 eV, dipole correction) relaxed up to 6 Å on each side of the interface, and the same atoms of each slab alone, for up to three pairs of endings. The values are those of the pair with the highest work of separation less the cost of its two cuts, which is the potential's less what the bare slabs gain in DFT. Band edges are those of the unstrained bulk crystals in HSE06, plus any spin–orbit shift from r²SCAN in VASP, lined up by the atoms' potentials in each slab's middle, and followed to the interface along any field there.", "check_against_measurements": {"summary": "The valence offsets were compared with published measurements on 103 pairs, whatever face was measured, and the conduction offsets on 40, many of them derived from measured gaps. They were 0.91 and 0.93 eV off (root mean square). Half of the valence offsets were within 0.38 eV, but 19 missed by over 1 eV, and the worst by 3.9 eV. Sorted afterwards, those with a face that is said to be made neutral by a partly filled plane, or with a warning of a field, did no better than predicting no change, and those with a gap of over 6 eV were about 1.2 eV off. The work and the dipole are unchecked. About a fifth of the library was added after this comparison: most of its magnets, ordered alloys and semimetals, every crystal of over 24 atoms, and those with Pr, Nd or a noble gas.", "properties": {"valence offset": {"bar": "missed, with a mean error in a change of 0.92 eV, against a bar of 0.35 and 1.76 for predicting no change", "least_change_taken_as_resolved": "0.95 eV"}, "conduction offset": {"bar": "missed, with a mean error in a change of 0.70 eV, against a bar of 0.35 and 1.42 for predicting no change", "least_change_taken_as_resolved": "0.95 eV"}}}, "known_limit": "Our DFT code often warns that a k-mesh, which is shifted off Γ, lacks the crystal's symmetry. For 107 bulk crystals with that warning, the HSE06 gaps were within 0.1 eV of VASP's. Its effect on the slabs is untested.", "warnings": ["Nothing tests how far the two crystals would react in time, or whether this interface could be grown. Other faces, endings or oxygen contents can give very different values."], "caution": "Some of these results are doubtful; see the notes after them.", "substrate": {"formula": "SiC", "space_group": "F-43m", "lattice_lengths_A": [4.35, 4.35, 4.35], "face": "(110)", "cells_in_the_ending": 1, "outer_planes_before_relaxing": "SiC, SiC at 1.5 Å", "on_the_relaxed_bare_face": "each element's outermost atom lies at a depth of 0.0 Å for C and 0.2 Å for Si", "hse06_gap_eV": 2.22, "r2scan_rvv10_gap_without_spin_orbit_coupling_eV": 1.68, "spin_orbit_coupling_included": false, "bare_ionisation_energy_eV": 6.72, "bare_electron_affinity_eV": 4.5}, "film": {"formula": "CaCO3", "space_group": "R-3c", "lattice_lengths_A": [5.006, 5.006, 16.782], "face": "(21-34)", "cells_in_the_ending": 1, "outer_planes_before_relaxing": "O, O at 0.4 Å, O at 0.8 Å, Ca₂C₂ at 1.2 Å", "on_the_relaxed_bare_face": "each element's outermost atom lies at a depth of 0.0 Å for O, 0.8 Å for C and 1.2 Å for Ca", "note": "The lattice lengths are the unstrained crystal's, and the bare levels the strained film's.", "hse06_gap_eV": 7.13, "r2scan_rvv10_gap_without_spin_orbit_coupling_eV": 5.76, "spin_orbit_coupling_included": false, "bare_ionisation_energy_eV": 8.02, "bare_electron_affinity_eV": 0.89}, "fit": "1 cell of CaCO₃(21-34) on 6 of SiC(110), with [01-1-1] along [1-10], in 80.3 Å² and 264 atoms; the film is strained by +4.8% and −3.7% in the plane and +0.7% along its normal", "values": {"valence_offset_eV": -2.49, "conduction_offset_eV": 2.42, "work_of_separation_J_per_m2": 1.11, "shortest_distance_across_A": 1.75, "interface_dipole_eV": -1.19, "alignment": "straddling (type I), with the lower conduction edge in SiC and the higher valence edge in SiC"}, "standard_errors": {}, "definitions": {"valence_offset_eV": "The film's valence edge less the substrate's.", "conduction_offset_eV": "The film's conduction edge less the substrate's.", "work_of_separation_J_per_m2": "The energy to part the interface into two relaxed slabs, with the film still strained.", "shortest_distance_across_A": "The shortest distance between an atom of the substrate and one of the film.", "interface_dipole_eV": "How far joining raises the film's levels against the substrate's, from where a common vacuum level puts them."}, "search": ["the learned potential PET-MAD, with D3's dispersion, relaxed 32 placings, and has a work of separation of 1.12 J/m² for this one", "SiC ends, before relaxing and in one cell of its face, in SiC, SiC at 1.5 Å", "CaCO₃ ends, before relaxing and in one cell of its face, in O, O at 0.4 Å, O at 0.8 Å, Ca₂C₂ at 1.2 Å"], "other_endings": [], "bonding": "shortest distance across 1.75 Å (O–Si, the film's atom first); contacts within 1.17 times their covalent radii and 0.7 Å of both atoms' shortest: O–Si 3.7 per nm² at 1.75–1.84 Å, Ca–C 3.7 per nm² at 2.44–2.71 Å, Ca–Si 1.2 per nm² at 2.92 Å", "structure": {"cell_A": [[-6.152, 0.0, 0.0], [-3.076, -13.051, 0.0], [0.0, 0.0, 50.4]], "symbols": "Si C Si C Si C Si C Si C Si C Si C Si C Si C Si C Si C Si C Si C Si C Si C Si C Si C Si C Si C Si C Si C Si C Si C Si C Si C Si C Si C Si C Si C Si C Si C Si C Si C Si C Si C Si C Si C Si C Si C Si C Si C Si C Si C Si C Si C Si C Si C Si C Si C Si C Si C Si C Si C Si C Si C Si C Si C Si C Si C Si C Si C Si C Si C Si C Si C Si C Si C Si C Si C Si C Si C Si C O O O Ca Ca C C O O O O O O Ca Ca C C O O O O O O Ca Ca C C O O O O O O Ca Ca C C O O O O O O Ca Ca C C O O O O O O Ca Ca C C O O O O O O Ca Ca C C O O O O O O Ca Ca C C O O O O O O Ca Ca C C O O O O O O Ca Ca C C O O O O O O Ca Ca C C O O O O O O Ca Ca C C O O O", "substrate_atoms": 144, "positions_from_the_learned_potential_A": [[-4.62, -6.75, 7.21], [-6.15, -7.57, 6.97], [-6.15, -8.7, 8.44], [-4.62, -5.41, 8.48], [-4.62, -6.53, 10.05], [-6.15, -7.62, 10.02], [-6.15, -8.7, 11.56], [-4.62, -5.43, 11.57], [-4.61, -6.53, 13.1], [-6.15, -7.61, 13.1], [-6.15, -8.7, 14.64], [-4.61, -5.44, 14.64], [-4.61, -6.53, 16.18], [-6.15, -7.61, 16.18], [-6.15, -8.7, 17.72], [-4.61, -5.44, 17.72], [-4.61, -6.53, 19.27], [-6.14, -7.6, 19.27], [-6.15, -8.69, 20.81], [-4.59, -5.46, 20.83], [-4.62, -6.55, 22.45], [-6.14, -7.65, 22.42], [-6.12, -8.96, 23.83], [-4.62, -5.36, 23.89], [-4.62, -2.4, 7.21], [-6.15, -3.22, 6.97], [-6.15, -4.35, 8.44], [-4.62, -1.06, 8.48], [-4.62, -2.18, 10.05], [-6.15, -3.27, 10.02], [-6.15, -4.35, 11.56], [-4.62, -1.08, 11.57], [-4.61, -2.18, 13.1], [-6.15, -3.26, 13.1], [-6.15, -4.35, 14.64], [-4.61, -1.09, 14.64], [-4.61, -2.18, 16.18], [-6.15, -3.26, 16.18], [-6.15, -4.35, 17.72], [-4.61, -1.09, 17.72], [-4.59, -2.19, 19.25], [-6.13, -3.28, 19.26], [-6.12, -4.36, 20.81], [-4.59, -1.09, 20.77], [-4.6, -2.16, 22.35], [-6.13, -3.21, 22.35], [-6.14, -4.39, 23.81], [-4.61, -0.98, 23.79], [-7.69, -6.75, 7.21], [-3.08, -7.57, 6.97], [-3.08, -8.7, 8.44], [-1.54, -5.41, 8.48], [-1.54, -6.53, 10.05], [-3.08, -7.62, 10.02], [-3.08, -8.7, 11.56], [-1.54, -5.43, 11.57], [-7.69, -6.53, 13.1], [-3.08, -7.61, 13.1], [-3.08, -8.7, 14.64], [-1.54, -5.44, 14.64], [-1.54, -6.53, 16.18], [-3.08, -7.61, 16.18], [-3.08, -8.7, 17.72], [-1.54, -5.44, 17.72], [-7.68, -6.53, 19.25], [-3.07, -7.62, 19.28], [-3.07, -8.68, 20.85], [-1.5, -5.46, 20.81], [-7.66, -6.56, 22.41], [-3.07, -7.61, 22.45], [-3.07, -8.89, 23.91], [-1.51, -5.37, 23.82], [-1.54, -2.4, 7.21], [-3.08, -3.22, 6.97], [-3.08, -4.35, 8.44], [-1.54, -1.06, 8.48], [-1.54, -2.18, 10.05], [-3.08, -3.27, 10.02], [-3.08, -4.35, 11.56], [-1.54, -1.08, 11.57], [-1.54, -2.18, 13.1], [-3.08, -3.26, 13.1], [-3.08, -4.35, 14.64], [-1.54, -1.09, 14.64], [-1.54, -2.18, 16.18], [-3.08, -3.26, 16.18], [-3.08, -4.35, 17.72], [-1.54, -1.09, 17.72], [-1.52, -2.19, 19.26], [-3.06, -3.27, 19.25], [-3.05, -4.37, 20.77], [-1.51, -1.07, 20.79], [-1.52, -2.15, 22.35], [-3.05, -3.21, 22.32], [-3.07, -4.58, 23.58], [-1.57, -0.98, 23.86], [-4.62, -11.1, 7.21], [-6.15, -11.92, 6.97], [-6.15, -13.05, 8.44], [-4.62, -9.76, 8.48], [-4.62, -10.88, 10.05], [-6.15, -11.97, 10.02], [-6.15, -13.05, 11.56], [-4.62, -9.78, 11.57], [-4.61, -10.88, 13.1], [-6.15, -11.96, 13.1], [-3.08, 0.0, 14.64], [-4.61, -9.79, 14.64], [-4.61, -10.88, 16.18], [-6.15, -11.96, 16.18], [-3.08, 0.0, 17.72], [-4.61, -9.79, 17.72], [-4.6, -10.87, 19.25], [-6.16, -11.94, 19.22], [-6.13, -13.04, 20.72], [-4.61, -9.77, 20.78], [-4.59, -10.84, 22.36], [-6.16, -11.88, 22.23], [-3.1, -0.16, 23.43], [-4.58, -9.84, 23.84], [-7.69, -11.1, 7.21], [-3.08, -11.92, 6.97], [-3.08, -13.05, 8.44], [-7.69, -9.76, 8.48], [-7.69, -10.88, 10.05], [-3.08, -11.97, 10.02], [-3.08, -13.05, 11.56], [-7.69, -9.78, 11.57], [-7.69, -10.88, 13.1], [-3.08, -11.96, 13.1], [-6.15, 0.0, 14.64], [-7.69, -9.79, 14.64], [-7.69, -10.88, 16.18], [-3.08, -11.96, 16.18], [-6.15, 0.0, 17.72], [-7.69, -9.79, 17.72], [-7.69, -10.84, 19.26], [-3.06, -11.95, 19.23], [-9.2, -13.04, 20.72], [-7.7, -9.76, 20.79], [-7.71, -10.83, 22.36], [-3.07, -11.93, 22.25], [-6.15, -0.16, 23.52], [-7.7, -9.83, 23.86], [-1.64, -5.86, 42.73], [-4.91, -11.87, 42.98], [-1.63, -1.01, 43.43], [-6.79, -2.83, 42.36], [-5.07, -9.75, 42.11], [-6.64, -5.99, 42.24], [-1.51, -0.0, 42.68], [-4.77, -1.89, 42.08], [-5.85, -4.98, 42.17], [-3.43, -8.09, 41.6], [-6.13, -7.17, 41.78], [-2.91, -10.2, 41.4], [-1.02, -0.24, 41.45], [-8.16, -12.36, 41.03], [-3.68, -5.7, 41.27], [-4.29, -2.15, 40.93], [-2.82, -9.0, 40.96], [-6.33, -10.99, 40.63], [-3.91, -1.15, 40.18], [-1.24, -3.1, 40.16], [-4.23, -3.32, 40.46], [-1.74, -5.3, 39.92], [-2.14, -8.76, 39.9], [-6.59, -7.27, 39.49], [-1.82, -0.81, 39.4], [-5.71, -10.72, 39.55], [-1.2, -4.21, 39.53], [-4.5, -6.37, 39.12], [-5.21, -9.56, 39.43], [-8.83, -11.91, 38.81], [-5.58, -11.59, 38.65], [-6.0, -1.03, 38.22], [-6.74, -4.22, 38.4], [-4.75, -3.04, 38.08], [-3.26, -9.58, 38.0], [-4.03, -6.26, 37.94], [-8.71, -12.87, 37.95], [-2.76, -1.92, 37.63], [-3.67, -5.09, 37.52], [-7.05, -7.26, 37.22], [-3.93, -7.3, 37.18], [-7.31, -9.46, 36.88], [-8.22, -12.63, 36.77], [-6.19, -11.56, 36.43], [-1.58, -5.04, 36.43], [-2.34, -1.79, 36.41], [-6.97, -8.29, 36.45], [-4.17, -10.49, 36.09], [-2.01, -0.62, 35.98], [-5.38, -2.78, 35.68], [-2.27, -2.82, 35.64], [-5.64, -4.99, 35.34], [-6.55, -8.16, 35.23], [-4.53, -7.09, 34.89], [-6.07, -0.56, 34.89], [-3.76, -10.36, 34.88], [-5.3, -3.82, 34.91], [-2.5, -6.02, 34.55], [-3.42, -9.19, 34.45], [-6.79, -11.35, 34.15], [-3.68, -11.4, 34.1], [-3.97, -0.51, 33.8], [-4.89, -3.68, 33.7], [-2.86, -2.61, 33.36], [-7.48, -9.14, 33.36], [-2.09, -5.89, 33.34], [-6.71, -12.39, 33.37], [-0.84, -1.54, 33.01], [-1.75, -4.72, 32.91], [-5.13, -6.88, 32.61], [-2.01, -6.92, 32.57], [-5.38, -9.08, 32.26], [-6.3, -12.26, 32.16], [-4.27, -11.19, 31.82], [-5.81, -4.66, 31.82], [-0.42, -1.41, 31.8], [-5.05, -7.91, 31.84], [-8.4, -10.12, 31.48], [-0.08, -0.24, 31.37], [-3.46, -2.4, 31.07], [-6.5, -2.45, 31.03], [-3.72, -4.61, 30.73], [-4.56, -7.78, 30.64], [-2.6, -6.61, 30.14], [-4.18, -0.11, 30.31], [-7.92, -9.84, 30.32], [-3.37, -3.44, 30.3], [-6.73, -5.6, 29.74], [-7.62, -8.62, 30.05], [-4.69, -11.03, 29.54], [-7.68, -10.77, 29.44], [-2.26, -0.01, 28.87], [-2.92, -3.35, 29.1], [-1.03, -2.02, 28.95], [-5.56, -8.94, 28.97], [-6.13, -5.08, 28.73], [-4.71, -11.94, 28.64], [-5.3, -0.81, 28.47], [-5.85, -3.83, 28.7], [-3.08, -6.58, 27.34], [-5.78, -5.78, 27.71], [-3.84, -8.66, 27.42], [-4.17, -11.77, 27.51], [-8.43, -10.53, 27.14], [-4.1, -4.08, 27.16], [-4.62, -0.74, 27.39], [-3.34, -7.71, 26.74], [-7.03, -8.3, 27.33], [-7.55, -12.66, 26.79], [-0.9, -1.99, 26.63], [-3.96, -1.74, 26.93], [-1.91, -3.95, 26.33], [-3.0, -7.86, 25.49], [-7.34, -6.24, 26.07], [-2.3, -0.21, 26.23], [-6.4, -8.9, 26.38], [-0.98, -3.13, 26.11], [-6.09, -8.11, 25.35], [-6.16, -10.12, 26.45], [-6.1, -3.51, 25.34]], "relaxed_positions_A": [[-4.62, -6.75, 7.21], [-6.15, -7.57, 6.97], [-6.15, -8.7, 8.44], [-4.62, -5.41, 8.48], [-4.62, -6.53, 10.05], [-6.15, -7.62, 10.02], [-6.15, -8.7, 11.56], [-4.62, -5.43, 11.57], [-4.61, -6.53, 13.1], [-6.15, -7.61, 13.1], [-6.15, -8.7, 14.64], [-4.61, -5.44, 14.64], [-4.61, -6.53, 16.18], [-6.15, -7.61, 16.18], [-6.15, -8.7, 17.72], [-4.61, -5.44, 17.72], [-4.62, -6.52, 19.27], [-6.15, -7.61, 19.27], [-6.15, -8.69, 20.82], [-4.62, -5.46, 20.84], [-4.62, -6.55, 22.46], [-6.14, -7.66, 22.44], [-6.14, -8.96, 23.87], [-4.62, -5.37, 23.93], [-4.62, -2.4, 7.21], [-6.15, -3.22, 6.97], [-6.15, -4.35, 8.44], [-4.62, -1.06, 8.48], [-4.62, -2.18, 10.05], [-6.15, -3.27, 10.02], [-6.15, -4.35, 11.56], [-4.62, -1.08, 11.57], [-4.61, -2.18, 13.1], [-6.15, -3.26, 13.1], [-6.15, -4.35, 14.64], [-4.61, -1.09, 14.64], [-4.61, -2.18, 16.18], [-6.15, -3.26, 16.18], [-6.15, -4.35, 17.72], [-4.61, -1.09, 17.72], [-4.61, -2.19, 19.25], [-6.15, -3.27, 19.27], [-6.15, -4.36, 20.82], [-4.61, -1.1, 20.78], [-4.62, -2.18, 22.36], [-6.15, -3.22, 22.37], [-6.14, -4.41, 23.81], [-4.6, -1.01, 23.83], [-7.69, -6.75, 7.21], [-3.08, -7.57, 6.97], [-3.08, -8.7, 8.44], [-1.54, -5.41, 8.48], [-1.54, -6.53, 10.05], [-3.08, -7.62, 10.02], [-3.08, -8.7, 11.56], [-1.54, -5.43, 11.57], [-7.69, -6.53, 13.1], [-3.08, -7.61, 13.1], [-3.08, -8.7, 14.64], [-1.54, -5.44, 14.64], [-1.54, -6.53, 16.18], [-3.08, -7.61, 16.18], [-3.08, -8.7, 17.72], [-1.54, -5.44, 17.72], [-7.69, -6.53, 19.26], [-3.08, -7.6, 19.26], [-3.08, -8.68, 20.82], [-1.53, -5.47, 20.81], [-7.67, -6.57, 22.39], [-3.07, -7.62, 22.41], [-3.08, -8.85, 23.85], [-1.51, -5.39, 23.81], [-1.54, -2.4, 7.21], [-3.08, -3.22, 6.97], [-3.08, -4.35, 8.44], [-1.54, -1.06, 8.48], [-1.54, -2.18, 10.05], [-3.08, -3.27, 10.02], [-3.08, -4.35, 11.56], [-1.54, -1.08, 11.57], [-1.54, -2.18, 13.1], [-3.08, -3.26, 13.1], [-3.08, -4.35, 14.64], [-1.54, -1.09, 14.64], [-1.54, -2.18, 16.18], [-3.08, -3.26, 16.18], [-3.08, -4.35, 17.72], [-1.54, -1.09, 17.72], [-1.54, -2.19, 19.25], [-3.08, -3.27, 19.26], [-3.07, -4.38, 20.79], [-1.54, -1.1, 20.78], [-1.54, -2.17, 22.37], [-3.07, -3.23, 22.35], [-3.07, -4.57, 23.62], [-1.57, -0.98, 23.86], [-4.62, -11.1, 7.21], [-6.15, -11.92, 6.97], [-6.15, -13.05, 8.44], [-4.62, -9.76, 8.48], [-4.62, -10.88, 10.05], [-6.15, -11.97, 10.02], [-6.15, -13.05, 11.56], [-4.62, -9.78, 11.57], [-4.61, -10.88, 13.1], [-6.15, -11.96, 13.1], [-3.08, 0.0, 14.64], [-4.61, -9.79, 14.64], [-4.61, -10.88, 16.18], [-6.15, -11.96, 16.18], [-3.08, 0.0, 17.72], [-4.61, -9.79, 17.72], [-4.61, -10.86, 19.26], [-6.15, -11.94, 19.23], [-6.15, -13.05, 20.72], [-4.61, -9.78, 20.79], [-4.59, -10.85, 22.35], [-6.15, -11.89, 22.23], [-3.11, -0.14, 23.44], [-4.57, -9.88, 23.9], [-7.69, -11.1, 7.21], [-3.08, -11.92, 6.97], [-3.08, -13.05, 8.44], [-7.69, -9.76, 8.48], [-7.69, -10.88, 10.05], [-3.08, -11.97, 10.02], [-3.08, -13.05, 11.56], [-7.69, -9.78, 11.57], [-7.69, -10.88, 13.1], [-3.08, -11.96, 13.1], [-6.15, 0.0, 14.64], [-7.69, -9.79, 14.64], [-7.69, -10.88, 16.18], [-3.08, -11.96, 16.18], [-6.15, 0.0, 17.72], [-7.69, -9.79, 17.72], [-7.69, -10.85, 19.26], [-3.07, -11.95, 19.24], [-9.23, -13.07, 20.74], [-7.7, -9.77, 20.79], [-7.71, -10.85, 22.34], [-3.08, -11.94, 22.26], [-6.15, -0.16, 23.56], [-7.73, -9.87, 23.88], [-1.61, -5.98, 42.8], [-4.88, -11.98, 43.06], [-1.6, -1.13, 43.51], [-6.76, -2.95, 42.44], [-5.03, -9.87, 42.19], [-6.61, -6.11, 42.32], [-1.48, -0.12, 42.76], [-4.74, -2.01, 42.16], [-5.82, -5.1, 42.25], [-3.4, -8.21, 41.67], [-6.1, -7.29, 41.86], [-2.88, -10.32, 41.47], [-0.98, -0.35, 41.53], [-8.13, -12.47, 41.11], [-3.65, -5.82, 41.35], [-4.26, -2.27, 41.01], [-2.78, -9.12, 41.04], [-6.3, -11.11, 40.71], [-3.88, -1.27, 40.26], [-1.21, -3.22, 40.24], [-4.2, -3.44, 40.54], [-1.71, -5.42, 40.0], [-2.11, -8.88, 39.98], [-6.56, -7.39, 39.57], [-1.79, -0.93, 39.48], [-5.68, -10.84, 39.63], [-1.17, -4.33, 39.6], [-4.47, -6.49, 39.2], [-5.18, -9.68, 39.51], [-8.79, -12.03, 38.89], [-5.55, -11.71, 38.73], [-5.97, -1.15, 38.3], [-6.71, -4.34, 38.48], [-4.72, -3.16, 38.16], [-3.22, -9.69, 38.08], [-4.0, -6.38, 38.02], [-8.68, -12.99, 38.02], [-2.73, -2.04, 37.71], [-3.64, -5.21, 37.6], [-7.02, -7.38, 37.3], [-3.9, -7.42, 37.26], [-7.27, -9.58, 36.96], [-8.19, -12.75, 36.85], [-6.16, -11.68, 36.51], [-1.55, -5.16, 36.51], [-2.31, -1.91, 36.49], [-6.94, -8.41, 36.53], [-4.14, -10.61, 36.17], [-1.97, -0.74, 36.06], [-5.35, -2.9, 35.76], [-2.24, -2.94, 35.72], [-5.61, -5.11, 35.42], [-6.52, -8.28, 35.31], [-4.5, -7.21, 34.97], [-6.04, -0.68, 34.97], [-3.72, -10.48, 34.95], [-5.27, -3.94, 34.99], [-2.47, -6.14, 34.63], [-3.39, -9.31, 34.53], [-6.76, -11.47, 34.22], [-3.65, -11.52, 34.18], [-3.94, -0.63, 33.88], [-4.86, -3.8, 33.77], [-2.83, -2.73, 33.44], [-7.45, -9.26, 33.43], [-2.06, -6.01, 33.42], [-6.68, -12.51, 33.45], [-0.81, -1.66, 33.09], [-1.72, -4.84, 32.99], [-5.1, -7.0, 32.69], [-1.98, -7.04, 32.65], [-5.35, -9.2, 32.34], [-6.27, -12.38, 32.24], [-4.24, -11.31, 31.9], [-5.78, -4.78, 31.9], [-0.39, -1.53, 31.88], [-5.02, -8.03, 31.92], [-8.37, -10.24, 31.56], [-0.05, -0.36, 31.45], [-3.43, -2.52, 31.15], [-6.47, -2.56, 31.11], [-3.69, -4.73, 30.81], [-4.56, -7.91, 30.71], [-2.54, -6.74, 30.33], [-4.15, -0.14, 30.33], [-7.72, -9.94, 30.49], [-3.35, -3.56, 30.37], [-6.75, -5.59, 29.84], [-7.5, -8.7, 30.21], [-4.39, -11.17, 29.55], [-7.22, -10.85, 29.74], [-2.23, -0.06, 28.89], [-2.9, -3.45, 29.17], [-1.05, -2.07, 29.05], [-5.57, -9.19, 28.94], [-6.16, -5.05, 28.83], [-4.64, -12.03, 28.63], [-5.43, -0.72, 28.55], [-5.77, -3.82, 28.89], [-3.28, -6.62, 27.21], [-5.91, -5.68, 27.75], [-3.85, -8.79, 27.27], [-4.28, -11.82, 27.42], [-8.73, -10.68, 26.27], [-4.2, -4.08, 27.14], [-4.74, -0.72, 27.46], [-3.42, -7.76, 26.67], [-6.98, -8.1, 27.45], [-7.67, -12.68, 26.79], [-0.94, -2.07, 26.73], [-4.09, -1.76, 27.09], [-2.04, -3.94, 26.27], [-2.95, -7.9, 25.42], [-7.39, -6.21, 26.08], [-2.43, -0.39, 26.27], [-6.53, -8.81, 26.5], [-1.04, -3.17, 26.13], [-6.18, -8.13, 25.4], [-6.44, -10.06, 26.61], [-6.16, -3.59, 25.41]], "largest_force_eV_per_A": 0.074}, "notes_on_the_results": {"warnings": ["The joined cell has rearranged, moving an atom of O in CaCO₃ by 1.9 Å, and another search could end elsewhere.", "Alone, the slab of CaCO₃ has rearranged, moving an atom of O by 2.1 Å. Its bare levels are that slab's, and the work is measured against it."]}, "run_times": ["structure search with the learned potential PET-MAD and D3 (264 atoms): 884 s on 16 vCPUs (AMD EPYC).", "r²SCAN+rVV10 potentials and edges of a bulk crystal in our DFT code, 2 runs (2 to 10 atoms): 6 to 12 s each on 16 vCPUs (Intel Xeon).", "HSE06 band edges of a bulk crystal in our DFT code, 2 runs (2 to 10 atoms): 6 to 8 s each on 16 vCPUs (AMD EPYC, Intel Xeon).", "r²SCAN+rVV10 relaxation of a slab in our DFT code, 3 runs (120 to 264 atoms): 105 to 1,848 s each on 16 vCPUs (AMD EPYC, Intel Xeon).", "r²SCAN+rVV10 single point of a slab in our DFT code, 3 runs (120 to 264 atoms): 33 to 246 s each on 16 vCPUs (AMD EPYC, Intel Xeon)."]}